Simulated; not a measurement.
{"formula": "La3PtGa5O14", "space_group": "P321", "property": "elastic stiffness", "method": {"name": "r²SCAN, from the stresses under strains of about 1% with the atoms relaxed, at 0 K", "program": "dft", "known_error": "In our tests of r²SCAN on semiconductors and insulators without moments, the bulk modulus was typically 6% from the measured one (167 crystals), and the shear modulus 4%, mostly too high (57)."}, "notes": ["The constants are the independent ones, in Voigt's notation, with x along a and y in the plane of a and b.", "The first three moduli are a polycrystal's, as Hill's means of Reuss's and Voigt's bounds, and they give the sound speeds and the Debye temperature. The hydrostatic bulk modulus is a single crystal's, in the limit of zero pressure. The minimum conductivity is Cahill's estimate of what vibrations alone would carry in the same solid fully disordered, at high temperature, and isn't the crystal's.", "An elastically stable crystal can still have unstable vibrations.", "The values leave out spin–orbit coupling.", "The remaining notes are on the crystal's structure and ground state.", "In our tests on compounds of Rh, Ir, Pd, Pt or Au with oxygen or a halogen, the gap in r²SCAN was typically 30 to 50% narrower than HSE06's, which may itself be too wide.", "With spin–orbit coupling a gap in r²SCAN is usually too narrow, so it needn't be nearer the real one than the gap without."], "structure": {"cell": {"a": 8.234, "c": 5.187}, "sites": [["La", "3e", 0.422, 0, 0], ["Pt", "1a", 0, 0, 0], ["Ga", "2d", "1/3", "2/3", 0.4695], ["Ga", "3f", 0.7567, 0, 0.5], ["O", "2d", "1/3", "2/3", 0.8178], ["O", "6g", 0.0833, 0.2217, 0.7605], ["O", "6g", 0.1472, 0.6893, 0.3044]], "relaxed_in": "r²SCAN", "starting_structure": "a guess, made by putting other elements into another crystal's structure, and relaxing or resizing it with learned potentials"}, "values": {"bulk_modulus_GPa": 143, "shear_modulus_GPa": 45.5, "young_modulus_GPa": 123, "poisson_ratio": 0.36, "elastically_stable": true, "elastic_constants_GPa": {"C11": 188, "C12": 113, "C13": 110, "C33": 258, "C44": 48.2, "C14": -7.7}, "density_g_per_cm3": 6.46, "hydrostatic_bulk_modulus_GPa": 142, "bulk_modulus_bounds_GPa": [142, 144], "shear_modulus_bounds_GPa": [44.0, 47.0], "universal_anisotropy_index": 0.36, "bulk_over_shear_modulus": 3.14, "young_moduli_along_x_y_z_GPa": [108, 108, 178], "linear_compressibilities_along_x_y_z_per_TPa": [2.76, 2.76, 1.53], "longitudinal_sound_speed_km_per_s": 5.62, "transverse_sound_speed_km_per_s": 2.65, "mean_sound_speed_km_per_s": 2.99, "debye_temperature_K": 376, "minimum_lattice_thermal_conductivity_W_per_m_K": 1.1}, "ground_state": {"method": "r²SCAN", "program": "dft", "energy_above_hull_meV_per_atom": 0, "magnetic_order": "none"}, "run_times": {"this_property": ["r²SCAN relaxation in a fixed cell for the elastic constants, 5 runs (23 atoms, 72 k-points): from 11 s (2 steps) to 2.0 min (12 steps) on 16 vCPUs (AMD EPYC), summing to 6.4 min."]}}